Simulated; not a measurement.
{"series": "Core-level shifts of the host's atoms around an interstitial guest next to an interstitial C in diamond", "what_changes": "the guest and the charge, and with them at times the shape or the kind of site", "about": "These values are gathered from the members' own records, and the series may have further members that aren't given here. A pair of members is compared in the methods that have both. The methods disagree on it if two put it in opposite orders, each by more than any stated margin, and it's otherwise too close to tell if one is within that margin. Signs are counted likewise. A percentage is null where the mean size is within the margin. Agreement between methods doesn't show that they're right.", "quantities": [{"quantity": "the C 1s shift of the defect's own C, or else of the one whose bonds it changes most, or if our count of bonds finds none, of the one within 5.5 Å that has the largest initial-state shift, against its own site in the perfect crystal (or, if it's on none, the mean of the sites), in eV", "methods_and_checks": ["Each is a ΔSCF shift in VASP, with a whole core hole, on r²SCAN's structure in a cell of 216 sites, and is positive for a higher binding energy. A small v is a vacancy. This method missed its lab check: r²SCAN's shifts of hosts' atoms were a mean 56% off those measured for the same bonds at surfaces, at interfaces and in films, mostly too large at charged defects and too small at neutral ones, and its shifts of guests were 89% off. That of Si–H in silicon had the wrong sign, and no metal's line was checked. With one k-point, atoms that should be alike beside a deep defect in silicon can differ in their places and shifts, and the most shifted of them is the one given. This host has shown the same error."], "members": [{"member": "C_i–H_i(+1)", "note": "The C is part of the defect itself, on no site of C's own or sharing one, and has 1 H at 1.01 Å and 3 C at 1.30 to 1.45 Å. Another C's initial-state shift in r²SCAN is the other way, +1.59 eV against this one's -0.99.", "r²SCAN": -0.78, "HSE06": -0.78, "PBEsol": -0.85}, {"member": "C_i–H_i(-1)", "note": "The C is part of the defect itself, on no site of C's own or sharing one, and has 1 H at 1.01 Å and 3 C at 1.31 to 1.44 Å.", "r²SCAN": -3.86, "HSE06": -4.05, "PBEsol": -3.78}], "agreement": {"margin": 0.1, "all methods": {"on_each_member's_sign": {"agree": 2, "disagree": 0}, "on_each_pair's_order": {"agree": 1, "disagree": 0}}, "HSE06 against r²SCAN": {"on_each_member's_sign": {"agree": 2, "disagree": 0}, "on_each_pair's_order": {"agree": 1, "disagree": 0}, "mean_difference": -0.095, "mean_absolute_difference_as_percent_of_the_mean_size": 4.1, "mean_absolute_difference_in_changes_between_members_as_percent_of_their_mean_size": 6.2}, "PBEsol against r²SCAN": {"on_each_member's_sign": {"agree": 2, "disagree": 0}, "on_each_pair's_order": {"agree": 1, "disagree": 0}, "mean_difference": 0.005, "mean_absolute_difference_as_percent_of_the_mean_size": 3.2, "mean_absolute_difference_in_changes_between_members_as_percent_of_their_mean_size": 4.9}}}]}